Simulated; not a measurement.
{"material": "P4₂/nmc ZrO₂(100) on Ima2 Ca₂Al₂O₅(010)", "family": "junctions of semiconductors and insulators", "design": {"substrate": "Ca2Al2O5", "film": "ZrO2 P4_2/nmc", "fit": 1}, "method": "One abrupt interface between two stoichiometric slabs in vacuum, at 0 K, with the film strained to the substrate. Indices are on the axes of each space group's standard setting. Each crystal was relaxed beforehand in r²SCAN+rVV10 in VASP. The learned potential PET-MAD ranked its faces and endings, and with D3 chose the arrangement, and but for magnetic metals and some other magnets set the film's thinning and inner displacements and each slab's far face, which DFT holds as they are. r²SCAN+rVV10 in our DFT code (PAW, 480 eV, dipole correction) relaxed up to 6 Å on each side of the interface, and the same atoms of each slab alone, for up to three pairs of endings. The values are those of the pair with the highest work of separation less the cost of its two cuts, which is the potential's less what the bare slabs gain in DFT. Band edges are those of the unstrained bulk crystals in HSE06, plus any spin–orbit shift from r²SCAN in VASP, lined up by the atoms' potentials in each slab's middle, and followed to the interface along any field there.", "check_against_measurements": {"summary": "The valence offsets were compared with published measurements on 103 pairs, whatever face was measured, and the conduction offsets on 40, many of them derived from measured gaps. They were 0.91 and 0.93 eV off (root mean square). Half of the valence offsets were within 0.38 eV, but 19 missed by over 1 eV, and the worst by 3.9 eV. Sorted afterwards, those with a face that is said to be made neutral by a partly filled plane, or with a warning of a field, did no better than predicting no change, and those with a gap of over 6 eV were about 1.2 eV off. The work and the dipole are unchecked. About a fifth of the library was added after this comparison: most of its magnets, ordered alloys and semimetals, every crystal of over 24 atoms, and those with Pr, Nd or a noble gas.", "properties": {"valence offset": {"bar": "missed, with a mean error in a change of 0.92 eV, against a bar of 0.35 and 1.76 for predicting no change", "least_change_taken_as_resolved": "0.95 eV"}, "conduction offset": {"bar": "missed, with a mean error in a change of 0.70 eV, against a bar of 0.35 and 1.42 for predicting no change", "least_change_taken_as_resolved": "0.95 eV"}}}, "known_limit": "Our DFT code often warns that a k-mesh, which is shifted off Γ, lacks the crystal's symmetry. For 107 bulk crystals with that warning, the HSE06 gaps were within 0.1 eV of VASP's. Its effect on the slabs is untested.", "warnings": ["Nothing tests how far the two crystals would react in time, or whether this interface could be grown. Other faces, endings or oxygen contents can give very different values."], "caution": "Some of these results are doubtful; see the notes after them.", "substrate": {"formula": "Ca2Al2O5", "space_group": "Ima2", "lattice_lengths_A": [14.377, 5.391, 5.214], "face": "(010)", "cells_in_the_ending": 1, "outer_planes_before_relaxing": "O₂, O at 0.6 Å, Ca₂AlO₂ at 1.1 Å, Ca₂Al₂O₂ at 1.5 Å (the cut goes through a plane of O₄, and leaves it partly filled, with O₂)", "on_the_relaxed_bare_face": "each element's outermost atom lies at a depth of 0.0 Å for O, 0.7 Å for Al and 0.8 Å for Ca", "hse06_gap_eV": 5.29, "r2scan_rvv10_gap_without_spin_orbit_coupling_eV": 4.25, "spin_orbit_coupling_included": false, "bare_ionisation_energy_eV": 7.15, "bare_electron_affinity_eV": 1.86}, "film": {"formula": "ZrO2", "space_group": "P4_2/nmc", "lattice_lengths_A": [3.596, 3.596, 5.201], "face": "(100)", "cells_in_the_ending": 1, "outer_planes_before_relaxing": "ZrO₂, ZrO₂ at 1.8 Å", "on_the_relaxed_bare_face": "each element's outermost atom lies at a depth of 0.0 Å for O and 0.3 Å for Zr", "note": "The lattice lengths are the unstrained crystal's, and the bare levels the strained film's.", "hse06_gap_eV": 5.69, "r2scan_rvv10_gap_without_spin_orbit_coupling_eV": 4.58, "spin_orbit_coupling_included": true, "bare_ionisation_energy_eV": 7.11, "bare_electron_affinity_eV": 1.42}, "fit": "4 cells of ZrO₂(100) on 1 of Ca₂Al₂O₅(010), with [001] along [001], in 75.0 Å² and 258 atoms; the film is strained by +0.2% and +0.0% in the plane and +0.2% along its normal", "values": {"valence_offset_eV": -0.49, "conduction_offset_eV": -0.09, "work_of_separation_J_per_m2": 1.98, "shortest_distance_across_A": 1.79, "interface_dipole_eV": -0.53, "alignment": "between types I and II, as the two conduction edges are nearly level"}, "standard_errors": {}, "definitions": {"valence_offset_eV": "The film's valence edge less the substrate's.", "conduction_offset_eV": "The film's conduction edge less the substrate's.", "work_of_separation_J_per_m2": "The energy to part the interface into two relaxed slabs, with the film still strained.", "shortest_distance_across_A": "The shortest distance between an atom of the substrate and one of the film.", "interface_dipole_eV": "How far joining raises the film's levels against the substrate's, from where a common vacuum level puts them."}, "search": ["the learned potential PET-MAD, with D3's dispersion, relaxed 32 placings, and has a work of separation of 2.06 J/m² for this one", "Ca₂Al₂O₅ ends, before relaxing and in one cell of its face, in O₂, O at 0.6 Å, Ca₂AlO₂ at 1.1 Å, Ca₂Al₂O₂ at 1.5 Å (the cut goes through a plane of O₄, and leaves it partly filled, with O₂)", "ZrO₂ ends, before relaxing and in one cell of its face, in ZrO₂, ZrO₂ at 1.8 Å"], "other_endings": [], "bonding": "shortest distance across 1.79 Å (O–Al, the film's atom first); contacts within 1.17 times their covalent radii and 0.7 Å of both atoms' shortest: O–Al 1.3 per nm² at 1.79 Å, Zr–O 4.0 per nm² at 2.02–2.14 Å, O–Ca 4.0 per nm² at 2.29–2.43 Å", "structure": {"cell_A": [[5.214, 0.0, 0.0], [0.0, 14.377, 0.0], [0.0, 0.0, 51.84]], "symbols": "O O O Al O O Ca Ca Al Al Ca Ca O O Al O O O O O O Al O O Ca Ca Al Al Ca Ca O O Al O O O O O O Al O O Ca Ca Al Al Ca Ca O O Al O O O O O O Al O O Ca Ca Al Al Ca Ca O O Al O O O O O O Al O O Ca Ca Al Al Ca Ca O O Al O O O O O O Al O O Ca Ca Al Al Ca Ca O O Al O O O O O O Al O O Ca Ca Al Al Ca Ca O O Al O O O Zr O O Zr O O Zr O O Zr O O Zr O O Zr O O Zr O O Zr O O Zr O O Zr O O Zr O O Zr O O Zr O O Zr O O Zr O O Zr O O Zr O O Zr O O Zr O O Zr O O Zr O O Zr O O Zr O O Zr O O Zr O O Zr O O Zr O O Zr O O Zr O O Zr O O Zr O O Zr O O Zr O O Zr O O Zr O O Zr O O Zr O O Zr O O Zr O O Zr O O Zr O O Zr O O Zr O O Zr O O", "substrate_atoms": 126, "positions_from_the_learned_potential_A": [[1.18, 7.24, 6.73], [1.18, 14.33, 6.73], [0.65, 10.78, 7.08], [2.28, 10.78, 7.51], [2.86, 2.01, 7.48], [2.86, 5.18, 7.47], [5.21, 1.57, 7.6], [5.21, 5.62, 7.59], [2.47, 0.21, 7.9], [2.47, 6.98, 7.9], [5.21, 12.74, 7.82], [5.21, 8.82, 7.82], [2.88, 12.31, 8.0], [2.88, 9.24, 8.0], [2.48, 3.6, 8.13], [0.7, 3.6, 8.48], [1.39, 6.95, 9.3], [1.39, 0.23, 9.3], [3.99, 0.14, 9.0], [3.99, 7.04, 9.0], [3.28, 3.6, 9.72], [5.03, 3.6, 10.06], [0.16, 9.21, 10.17], [0.16, 12.36, 10.17], [2.64, 8.73, 10.32], [2.64, 12.84, 10.31], [0.06, 7.2, 10.49], [0.06, 14.37, 10.49], [2.65, 5.6, 10.66], [2.65, 1.59, 10.66], [0.1, 5.14, 10.81], [0.1, 2.05, 10.8], [5.03, 10.78, 10.86], [3.26, 10.78, 11.21], [3.93, 14.23, 11.78], [3.93, 7.34, 11.78], [1.33, 7.34, 11.89], [1.33, 14.23, 11.89], [0.65, 10.78, 12.45], [2.4, 10.78, 12.78], [2.73, 2.03, 12.88], [2.73, 5.16, 12.88], [0.02, 1.54, 13.05], [0.02, 5.64, 13.05], [2.66, 14.38, 13.18], [2.66, 7.19, 13.18], [0.02, 12.83, 13.31], [0.02, 8.73, 13.31], [2.73, 12.35, 13.48], [2.73, 9.22, 13.48], [2.4, 3.59, 13.58], [0.65, 3.59, 13.91], [1.35, 7.04, 14.51], [1.35, 0.15, 14.51], [3.95, 0.15, 14.54], [3.95, 7.04, 14.54], [3.25, 3.59, 15.14], [5.01, 3.59, 15.47], [0.13, 9.22, 15.58], [0.13, 12.35, 15.58], [2.62, 8.73, 15.75], [2.62, 12.83, 15.75], [0.05, 7.19, 15.88], [0.05, 14.38, 15.88], [2.62, 5.64, 16.0], [2.62, 1.54, 16.0], [0.13, 5.16, 16.17], [0.13, 2.03, 16.17], [5.01, 10.78, 16.28], [3.25, 10.78, 16.61], [3.95, 14.23, 17.21], [3.95, 7.33, 17.21], [1.35, 7.33, 17.24], [1.35, 14.23, 17.24], [0.65, 10.78, 17.84], [2.4, 10.78, 18.17], [2.73, 2.03, 18.28], [2.73, 5.16, 18.28], [0.02, 1.54, 18.44], [0.02, 5.64, 18.44], [2.66, 14.38, 18.57], [2.66, 7.19, 18.57], [0.02, 12.83, 18.7], [0.02, 8.73, 18.7], [2.73, 12.35, 18.87], [2.73, 9.22, 18.87], [2.4, 3.59, 18.97], [0.65, 3.59, 19.3], [1.31, 7.05, 19.86], [1.33, 0.1, 19.81], [3.93, 0.19, 20.08], [3.93, 7.04, 19.96], [3.27, 3.57, 20.54], [5.03, 3.56, 20.9], [0.08, 9.29, 20.91], [5.2, 12.35, 20.99], [2.6, 8.74, 21.06], [2.67, 12.83, 21.04], [0.01, 7.28, 21.27], [0.19, 0.15, 21.19], [2.62, 5.63, 21.45], [2.8, 1.75, 21.93], [0.15, 5.11, 21.64], [0.18, 1.98, 21.61], [4.9, 10.79, 21.71], [3.11, 10.77, 21.96], [3.87, 0.05, 23.45], [3.97, 7.49, 22.66], [1.33, 7.4, 22.44], [1.41, 14.15, 22.45], [0.45, 10.76, 23.34], [2.23, 10.67, 23.5], [3.46, 3.05, 23.68], [2.84, 5.64, 23.9], [5.02, 1.75, 24.55], [5.21, 5.44, 23.89], [2.31, 13.84, 23.9], [2.42, 7.39, 23.78], [4.89, 12.65, 24.61], [4.97, 8.84, 24.41], [2.63, 12.15, 24.28], [2.64, 9.15, 24.24], [2.67, 4.14, 24.76], [1.0, 3.64, 25.03], [1.08, 7.14, 25.07], [1.2, 14.35, 25.13], [1.56, 7.1, 44.77], [2.69, 8.9, 45.11], [0.23, 8.9, 45.05], [4.11, 8.9, 43.51], [2.92, 7.1, 43.25], [0.27, 7.1, 43.21], [1.11, 7.1, 41.28], [2.06, 8.9, 41.28], [4.68, 8.9, 41.44], [3.66, 8.9, 39.6], [2.63, 7.1, 39.6], [0.02, 7.1, 39.6], [1.05, 7.1, 37.8], [2.08, 8.89, 37.8], [4.69, 8.89, 37.8], [3.66, 8.9, 36.0], [2.63, 7.1, 36.0], [0.02, 7.1, 36.0], [1.05, 7.1, 34.19], [2.08, 8.89, 34.19], [4.69, 8.89, 34.19], [3.66, 8.9, 32.39], [2.63, 7.1, 32.39], [0.02, 7.1, 32.39], [1.04, 7.07, 30.66], [2.16, 8.81, 30.42], [4.72, 8.94, 30.66], [3.81, 8.88, 28.74], [2.79, 6.9, 28.4], [0.08, 7.36, 28.79], [1.22, 7.38, 27.07], [2.51, 9.05, 27.1], [5.19, 9.09, 26.77], [1.56, 10.7, 44.77], [2.69, 12.49, 45.11], [0.23, 12.49, 45.05], [4.11, 12.49, 43.51], [2.92, 10.7, 43.25], [0.27, 10.7, 43.21], [1.11, 10.7, 41.28], [2.06, 12.49, 41.28], [4.68, 12.49, 41.44], [3.66, 12.49, 39.6], [2.63, 10.7, 39.6], [0.02, 10.7, 39.6], [1.05, 10.69, 37.8], [2.08, 12.49, 37.8], [4.69, 12.48, 37.8], [3.66, 12.49, 36.0], [2.63, 10.7, 36.0], [0.02, 10.7, 36.0], [1.05, 10.69, 34.19], [2.08, 12.49, 34.19], [4.69, 12.48, 34.19], [3.66, 12.49, 32.39], [2.63, 10.7, 32.39], [0.02, 10.7, 32.39], [1.11, 10.69, 30.68], [2.0, 12.49, 30.77], [4.65, 12.47, 30.58], [3.95, 12.52, 28.6], [2.74, 10.79, 28.92], [0.09, 10.65, 28.85], [1.38, 10.76, 27.32], [2.49, 12.51, 27.05], [5.17, 12.36, 26.86], [1.56, 14.29, 44.77], [2.69, 1.71, 45.11], [0.23, 1.71, 45.05], [4.11, 1.71, 43.51], [2.92, 14.29, 43.25], [0.27, 14.29, 43.21], [1.11, 14.29, 41.28], [2.06, 1.71, 41.28], [4.68, 1.71, 41.44], [3.66, 1.71, 39.6], [2.63, 14.29, 39.6], [0.02, 14.29, 39.6], [1.05, 14.29, 37.8], [2.08, 1.7, 37.8], [4.69, 1.7, 37.8], [3.66, 1.71, 36.0], [2.63, 14.29, 36.0], [0.02, 14.29, 36.0], [1.05, 14.29, 34.19], [2.08, 1.7, 34.19], [4.69, 1.7, 34.19], [3.66, 1.71, 32.39], [2.63, 14.29, 32.39], [0.02, 14.29, 32.39], [1.09, 14.3, 30.67], [2.08, 1.72, 30.66], [4.7, 1.67, 30.59], [3.92, 1.73, 28.63], [2.79, 14.27, 28.87], [0.13, 14.24, 28.77], [1.42, 14.32, 27.19], [2.52, 1.66, 27.04], [5.18, 1.7, 26.94], [1.56, 3.51, 44.77], [2.69, 5.3, 45.11], [0.23, 5.31, 45.05], [4.11, 5.3, 43.51], [2.92, 3.51, 43.25], [0.27, 3.51, 43.21], [1.11, 3.51, 41.28], [2.06, 5.3, 41.28], [4.68, 5.31, 41.44], [3.66, 5.3, 39.6], [2.63, 3.51, 39.6], [0.02, 3.51, 39.6], [1.05, 3.5, 37.8], [2.08, 5.3, 37.8], [4.69, 5.3, 37.8], [3.66, 5.3, 36.0], [2.63, 3.51, 36.0], [0.02, 3.51, 36.0], [1.05, 3.5, 34.19], [2.08, 5.3, 34.19], [4.69, 5.3, 34.19], [3.66, 5.3, 32.39], [2.63, 3.51, 32.39], [0.02, 3.51, 32.39], [1.12, 3.49, 30.65], [2.03, 5.33, 30.74], [4.66, 5.37, 30.48], [4.01, 5.22, 28.48], [2.71, 3.57, 28.85], [0.08, 3.42, 28.81], [1.33, 3.42, 27.14], [3.1, 4.45, 26.47], [0.42, 5.39, 27.22]], "relaxed_positions_A": [[1.18, 7.24, 6.73], [1.18, 14.33, 6.73], [0.65, 10.78, 7.08], [2.28, 10.78, 7.51], [2.86, 2.01, 7.48], [2.86, 5.18, 7.47], [5.21, 1.57, 7.6], [5.21, 5.62, 7.59], [2.47, 0.21, 7.9], [2.47, 6.98, 7.9], [5.21, 12.74, 7.82], [5.21, 8.82, 7.82], [2.88, 12.31, 8.0], [2.88, 9.24, 8.0], [2.48, 3.6, 8.13], [0.7, 3.6, 8.48], [1.39, 6.95, 9.3], [1.39, 0.23, 9.3], [3.99, 0.14, 9.0], [3.99, 7.04, 9.0], [3.28, 3.6, 9.72], [5.03, 3.6, 10.06], [0.16, 9.21, 10.17], [0.16, 12.36, 10.17], [2.64, 8.73, 10.32], [2.64, 12.84, 10.31], [0.06, 7.2, 10.49], [0.06, 14.37, 10.49], [2.65, 5.6, 10.66], [2.65, 1.59, 10.66], [0.1, 5.14, 10.81], [0.1, 2.05, 10.8], [5.03, 10.78, 10.86], [3.26, 10.78, 11.21], [3.93, 14.23, 11.78], [3.93, 7.34, 11.78], [1.33, 7.34, 11.89], [1.33, 14.23, 11.89], [0.65, 10.78, 12.45], [2.4, 10.78, 12.78], [2.73, 2.03, 12.88], [2.73, 5.16, 12.88], [0.02, 1.54, 13.05], [0.02, 5.64, 13.05], [2.66, 14.38, 13.18], [2.66, 7.19, 13.18], [0.02, 12.83, 13.31], [0.02, 8.73, 13.31], [2.73, 12.35, 13.48], [2.73, 9.22, 13.48], [2.4, 3.59, 13.58], [0.65, 3.59, 13.91], [1.35, 7.04, 14.51], [1.35, 0.15, 14.51], [3.95, 0.15, 14.54], [3.95, 7.04, 14.54], [3.25, 3.59, 15.14], [5.01, 3.59, 15.47], [0.13, 9.22, 15.58], [0.13, 12.35, 15.58], [2.62, 8.73, 15.75], [2.62, 12.83, 15.75], [0.05, 7.19, 15.88], [0.05, 14.38, 15.88], [2.62, 5.64, 16.0], [2.62, 1.54, 16.0], [0.13, 5.16, 16.17], [0.13, 2.03, 16.17], [5.01, 10.78, 16.28], [3.25, 10.78, 16.61], [3.95, 14.23, 17.21], [3.95, 7.33, 17.21], [1.35, 7.33, 17.24], [1.35, 14.23, 17.24], [0.65, 10.78, 17.84], [2.4, 10.78, 18.17], [2.73, 2.03, 18.28], [2.73, 5.16, 18.28], [0.02, 1.54, 18.44], [0.02, 5.64, 18.44], [2.66, 14.38, 18.57], [2.66, 7.19, 18.57], [0.02, 12.83, 18.7], [0.02, 8.73, 18.7], [2.73, 12.35, 18.87], [2.73, 9.22, 18.87], [2.4, 3.59, 18.97], [0.65, 3.59, 19.3], [1.31, 7.05, 19.87], [1.32, 0.1, 19.81], [3.92, 0.19, 20.09], [3.92, 7.04, 19.97], [3.27, 3.58, 20.54], [5.03, 3.55, 20.9], [0.08, 9.3, 20.92], [5.19, 12.37, 21.01], [2.6, 8.74, 21.06], [2.67, 12.82, 21.04], [0.01, 7.29, 21.27], [0.19, 0.13, 21.19], [2.62, 5.63, 21.45], [2.81, 1.74, 21.91], [0.17, 5.1, 21.64], [0.18, 1.98, 21.61], [4.9, 10.8, 21.72], [3.11, 10.77, 21.97], [3.89, 0.04, 23.44], [3.97, 7.49, 22.67], [1.33, 7.4, 22.45], [1.42, 14.15, 22.45], [0.46, 10.76, 23.35], [2.24, 10.67, 23.51], [3.45, 3.04, 23.68], [2.85, 5.64, 23.9], [5.04, 1.76, 24.51], [5.22, 5.44, 23.88], [2.32, 13.84, 23.9], [2.43, 7.39, 23.79], [4.9, 12.66, 24.62], [4.99, 8.83, 24.4], [2.64, 12.15, 24.29], [2.65, 9.15, 24.25], [2.68, 4.14, 24.77], [1.01, 3.65, 25.05], [1.09, 7.13, 25.08], [1.22, 14.35, 25.13], [1.54, 7.11, 44.77], [2.67, 8.9, 45.11], [0.22, 8.9, 45.06], [4.1, 8.9, 43.51], [2.91, 7.11, 43.26], [0.26, 7.11, 43.22], [1.1, 7.11, 41.29], [2.05, 8.9, 41.29], [4.67, 8.9, 41.45], [3.64, 8.9, 39.6], [2.62, 7.11, 39.6], [0.01, 7.11, 39.6], [1.04, 7.1, 37.8], [2.07, 8.9, 37.8], [4.67, 8.9, 37.8], [3.64, 8.9, 36.0], [2.62, 7.11, 36.0], [0.01, 7.11, 36.0], [1.04, 7.1, 34.2], [2.07, 8.9, 34.2], [4.67, 8.9, 34.2], [3.64, 8.9, 32.4], [2.62, 7.11, 32.4], [0.01, 7.11, 32.4], [1.03, 7.08, 30.66], [2.14, 8.83, 30.45], [4.71, 8.95, 30.65], [3.83, 8.9, 28.7], [2.8, 6.91, 28.4], [0.08, 7.36, 28.8], [1.22, 7.38, 27.08], [2.49, 9.06, 27.1], [5.18, 9.08, 26.78], [1.54, 10.7, 44.77], [2.67, 12.5, 45.11], [0.22, 12.5, 45.06], [4.1, 12.5, 43.51], [2.91, 10.7, 43.26], [0.26, 10.7, 43.22], [1.1, 10.7, 41.29], [2.05, 12.5, 41.29], [4.67, 12.5, 41.45], [3.64, 12.5, 39.6], [2.62, 10.7, 39.6], [0.01, 10.7, 39.6], [1.04, 10.7, 37.8], [2.07, 12.49, 37.8], [4.67, 12.49, 37.8], [3.64, 12.5, 36.0], [2.62, 10.7, 36.0], [0.01, 10.7, 36.0], [1.04, 10.7, 34.2], [2.07, 12.49, 34.2], [4.67, 12.49, 34.2], [3.64, 12.5, 32.4], [2.62, 10.7, 32.4], [0.01, 10.7, 32.4], [1.1, 10.69, 30.69], [2.01, 12.5, 30.76], [4.65, 12.48, 30.58], [3.94, 12.53, 28.6], [2.73, 10.8, 28.92], [0.09, 10.67, 28.84], [1.39, 10.78, 27.32], [2.5, 12.52, 27.05], [5.17, 12.39, 26.87], [1.54, 14.3, 44.77], [2.67, 1.71, 45.11], [0.22, 1.72, 45.06], [4.1, 1.71, 43.51], [2.91, 14.29, 43.26], [0.26, 14.3, 43.22], [1.1, 14.29, 41.29], [2.05, 1.71, 41.29], [4.67, 1.72, 41.45], [3.64, 1.71, 39.6], [2.62, 14.3, 39.6], [0.01, 14.3, 39.6], [1.04, 14.29, 37.8], [2.07, 1.71, 37.8], [4.67, 1.71, 37.8], [3.64, 1.71, 36.0], [2.62, 14.3, 36.0], [0.01, 14.3, 36.0], [1.04, 14.29, 34.2], [2.07, 1.71, 34.2], [4.67, 1.71, 34.2], [3.64, 1.71, 32.4], [2.62, 14.3, 32.4], [0.01, 14.3, 32.4], [1.08, 14.31, 30.67], [2.07, 1.72, 30.68], [4.68, 1.67, 30.59], [3.91, 1.72, 28.62], [2.77, 14.28, 28.88], [0.11, 14.26, 28.78], [1.41, 14.33, 27.19], [2.52, 1.66, 27.04], [5.18, 1.69, 26.93], [1.54, 3.51, 44.77], [2.67, 5.31, 45.11], [0.22, 5.31, 45.06], [4.1, 5.31, 43.51], [2.91, 3.51, 43.26], [0.26, 3.51, 43.22], [1.1, 3.51, 41.29], [2.05, 5.31, 41.29], [4.67, 5.31, 41.45], [3.64, 5.31, 39.6], [2.62, 3.51, 39.6], [0.01, 3.51, 39.6], [1.04, 3.51, 37.8], [2.07, 5.3, 37.8], [4.67, 5.3, 37.8], [3.64, 5.31, 36.0], [2.62, 3.51, 36.0], [0.01, 3.51, 36.0], [1.04, 3.51, 34.2], [2.07, 5.3, 34.2], [4.67, 5.3, 34.2], [3.64, 5.31, 32.4], [2.62, 3.51, 32.4], [0.01, 3.51, 32.4], [1.1, 3.51, 30.65], [2.03, 5.34, 30.73], [4.66, 5.36, 30.49], [4.0, 5.21, 28.49], [2.69, 3.57, 28.86], [0.07, 3.41, 28.81], [1.32, 3.41, 27.15], [3.1, 4.46, 26.48], [0.41, 5.39, 27.24]], "largest_force_eV_per_A": 0.019}, "notes_on_the_results": {"warnings": ["Ca₂Al₂O₅'s bare levels, and so the dipole, are those of its partly filled plane, and may be far from a real surface's. So may the line-up, where the crystals hardly bond.", "The joined cell has rearranged, moving an atom of O in Ca₂Al₂O₅ by 1.2 Å and an atom of O in ZrO₂ by 1.4 Å, and another search could end elsewhere."]}, "run_times": ["structure search with the learned potential PET-MAD and D3 (258 atoms): 764 s on 16 vCPUs (AMD EPYC).", "r²SCAN+rVV10 potentials and edges of a bulk crystal in our DFT code, 2 runs (6 to 18 atoms): 4 to 8 s each on 16 vCPUs (AMD EPYC).", "HSE06 band edges of a bulk crystal in our DFT code, 2 runs (6 to 18 atoms): 6 to 14 s each on 16 vCPUs (AMD EPYC).", "r²SCAN+rVV10 relaxation of a slab in our DFT code, 3 runs (126 to 258 atoms): 120 to 965 s each on 16 vCPUs (AMD EPYC).", "r²SCAN+rVV10 single point of a slab in our DFT code, 3 runs (126 to 258 atoms): 52 to 269 s each on 16 vCPUs (AMD EPYC)."]}